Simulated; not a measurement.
{"formula": "Ba3As2O6", "space_group": "P-1", "property": "infrared spectrum", "method": {"name": "r²SCAN, from the harmonic vibrations at Γ and the Born charges", "program": "dft", "known_error": "In our tests of r²SCAN on 200 measured infrared and Raman lines of 41 crystals, half of the frequencies were within 1.6% and nine in ten within 7%, soft ones worst, but no intensity was compared with a measurement."}, "notes": ["By symmetry, the optical modes are 48Ag, seen in Raman spectra alone; and 48Au, seen in infrared spectra alone.", "Only a few kinds of bond are examined in naming a mode's motion, so it may also stretch others.", "The lines are at their harmonic, transverse frequencies. Stability away from Γ wasn't calculated. Intensities are areas, averaged over directions and for a mole of the formula as it's written. A relative one has the largest as 100, and is null where symmetry forbids the line. Only the main shares of the kinetic energy are given.", "The remaining notes are on the crystal's structure and ground state.", "The gap in r²SCAN is typically 20 to 30% too narrow, by our tests."], "caution": "Some of these results are doubtful; see the notes after them.", "values": {"infrared_active_lines": 48, "strongest_line_cm-1": 641, "its_intensity_km_per_mol": 775, "total_intensity_km_per_mol": 6376, "highest_polar_longitudinal_frequency_cm-1": 752, "lines": [{"frequency_cm-1": 40, "symmetry": "Ag", "relative_intensity": null, "raman_active": true, "kinetic_energy": "Ba 84%"}, {"frequency_cm-1": 41, "symmetry": "Au", "relative_intensity": 0, "raman_active": false, "kinetic_energy": "Ba 64%, O 30%"}, {"frequency_cm-1": 48, "symmetry": "Ag", "relative_intensity": null, "raman_active": true, "kinetic_energy": "Ba 75%"}, {"frequency_cm-1": 53, "symmetry": "Au", "relative_intensity": 5, "raman_active": false, "kinetic_energy": "Ba 69%, O 24%"}, {"frequency_cm-1": 56, "symmetry": "Ag", "relative_intensity": null, "raman_active": true, "kinetic_energy": "Ba 73%, O 19%"}, {"frequency_cm-1": 60, "symmetry": "Au", "relative_intensity": 0, "raman_active": false, "kinetic_energy": "Ba 72%"}, {"frequency_cm-1": 62, "symmetry": "Au", "relative_intensity": 0, "raman_active": false, "kinetic_energy": "Ba 67%, As 18%, O 15%"}, {"frequency_cm-1": 66, "symmetry": "Ag", "relative_intensity": null, "raman_active": true, "kinetic_energy": "Ba 80%"}, {"frequency_cm-1": 68, "symmetry": "Ag", "relative_intensity": null, "raman_active": true, "kinetic_energy": "Ba 88%"}, {"frequency_cm-1": 70, "symmetry": "Au", "relative_intensity": 4, "raman_active": false, "kinetic_energy": "Ba 69%, O 16%"}, {"frequency_cm-1": 75, "symmetry": "Au", "relative_intensity": 4, "raman_active": false, "kinetic_energy": "Ba 56%, As 23%, O 21%"}, {"frequency_cm-1": 77, "symmetry": "Ag", "relative_intensity": null, "raman_active": true, "kinetic_energy": "Ba 59%, As 26%, O 15%"}, {"frequency_cm-1": 79, "symmetry": "Ag", "relative_intensity": null, "raman_active": true, "kinetic_energy": "Ba 66%, As 22%"}, {"frequency_cm-1": 80, "symmetry": "Au", "relative_intensity": 7, "raman_active": false, "kinetic_energy": "Ba 59%, As 23%, O 18%"}, {"frequency_cm-1": 84, "symmetry": "Au", "relative_intensity": 6, "raman_active": false, "kinetic_energy": "Ba 61%, O 22%, As 17%"}, {"frequency_cm-1": 84, "symmetry": "Ag", "relative_intensity": null, "raman_active": true, "kinetic_energy": "Ba 47%, O 27%, As 26%"}, {"frequency_cm-1": 85, "symmetry": "Ag", "relative_intensity": null, "raman_active": true, "kinetic_energy": "Ba 64%, As 19%, O 17%"}, {"frequency_cm-1": 86, "symmetry": "Au", "relative_intensity": 6, "raman_active": false, "kinetic_energy": "Ba 60%, O 21%, As 19%"}, {"frequency_cm-1": 86, "symmetry": "Ag", "relative_intensity": null, "raman_active": true, "kinetic_energy": "Ba 57%, O 27%, As 16%"}, {"frequency_cm-1": 92, "symmetry": "Au", "relative_intensity": 0, "raman_active": false, "kinetic_energy": "Ba 62%, As 26%"}, {"frequency_cm-1": 96, "symmetry": "Ag", "relative_intensity": null, "raman_active": true, "kinetic_energy": "O 35%, As 33%, Ba 33%"}, {"frequency_cm-1": 96, "symmetry": "Au", "relative_intensity": 4, "raman_active": false, "kinetic_energy": "Ba 76%"}, {"frequency_cm-1": 100, "symmetry": "Ag", "relative_intensity": null, "raman_active": true, "kinetic_energy": "Ba 45%, O 38%, As 17%"}, {"frequency_cm-1": 104, "symmetry": "Au", "relative_intensity": 2, "raman_active": false, "kinetic_energy": "Ba 58%, As 22%, O 20%"}, {"frequency_cm-1": 104, "symmetry": "Ag", "relative_intensity": null, "raman_active": true, "kinetic_energy": "Ba 59%, O 25%, As 16%"}, {"frequency_cm-1": 108, "symmetry": "Ag", "relative_intensity": null, "raman_active": true, "kinetic_energy": "Ba 54%, O 27%, As 19%"}, {"frequency_cm-1": 109, "symmetry": "Au", "relative_intensity": 1, "raman_active": false, "kinetic_energy": "Ba 34%, O 33%, As 33%"}, {"frequency_cm-1": 118, "symmetry": "Au", "relative_intensity": 15, "raman_active": false, "kinetic_energy": "Ba 59%, O 32%"}, {"frequency_cm-1": 120, "symmetry": "Ag", "relative_intensity": null, "raman_active": true, "kinetic_energy": "Ba 47%, As 28%, O 25%"}, {"frequency_cm-1": 121, "symmetry": "Ag", "relative_intensity": null, "raman_active": true, "kinetic_energy": "As 38%, O 31%, Ba 31%", "motion": "shifts AsO₃ groups"}, {"frequency_cm-1": 124, "symmetry": "Au", "relative_intensity": 17, "raman_active": false, "kinetic_energy": "Ba 46%, O 36%, As 18%"}, {"frequency_cm-1": 124, "symmetry": "Ag", "relative_intensity": null, "raman_active": true, "kinetic_energy": "As 36%, O 35%, Ba 29%"}, {"frequency_cm-1": 128, "symmetry": "Au", "relative_intensity": 11, "raman_active": false, "kinetic_energy": "Ba 45%, O 32%, As 23%"}, {"frequency_cm-1": 131, "symmetry": "Ag", "relative_intensity": null, "raman_active": true, "kinetic_energy": "O 48%, As 30%, Ba 22%"}, {"frequency_cm-1": 132, "symmetry": "Au", "relative_intensity": 0, "raman_active": false, "kinetic_energy": "O 46%, Ba 30%, As 24%"}, {"frequency_cm-1": 134, "symmetry": "Au", "relative_intensity": 4, "raman_active": false, "kinetic_energy": "Ba 42%, As 34%, O 23%"}, {"frequency_cm-1": 138, "symmetry": "Ag", "relative_intensity": null, "raman_active": true, "kinetic_energy": "O 46%, Ba 31%, As 23%"}, {"frequency_cm-1": 144, "symmetry": "Au", "relative_intensity": 22, "raman_active": false, "kinetic_energy": "Ba 51%, O 30%, As 19%"}, {"frequency_cm-1": 147, "symmetry": "Ag", "relative_intensity": null, "raman_active": true, "kinetic_energy": "O 44%, As 32%, Ba 24%"}, {"frequency_cm-1": 148, "symmetry": "Ag", "relative_intensity": null, "raman_active": true, "kinetic_energy": "O 76%, As 18%", "motion": "turns AsO₃ groups"}, {"frequency_cm-1": 151, "symmetry": "Au", "relative_intensity": 26, "raman_active": false, "kinetic_energy": "O 66%, Ba 28%"}, {"frequency_cm-1": 156, "symmetry": "Ag", "relative_intensity": null, "raman_active": true, "kinetic_energy": "O 54%, As 27%, Ba 20%"}, {"frequency_cm-1": 159, "symmetry": "Au", "relative_intensity": 3, "raman_active": false, "kinetic_energy": "O 48%, As 27%, Ba 25%"}, {"frequency_cm-1": 160, "symmetry": "Ag", "relative_intensity": null, "raman_active": true, "kinetic_energy": "O 50%, Ba 27%, As 23%"}, {"frequency_cm-1": 162, "symmetry": "Au", "relative_intensity": 6, "raman_active": false, "kinetic_energy": "O 48%, Ba 31%, As 22%"}, {"frequency_cm-1": 162, "symmetry": "Au", "relative_intensity": 4, "raman_active": false, "kinetic_energy": "O 49%, As 33%, Ba 18%"}, {"frequency_cm-1": 166, "symmetry": "Ag", "relative_intensity": null, "raman_active": true, "kinetic_energy": "O 58%, As 37%"}, {"frequency_cm-1": 167, "symmetry": "Au", "relative_intensity": 8, "raman_active": false, "kinetic_energy": "O 40%, As 33%, Ba 27%"}, {"frequency_cm-1": 176, "symmetry": "Au", "relative_intensity": 2, "raman_active": false, "kinetic_energy": "O 39%, Ba 37%, As 24%"}, {"frequency_cm-1": 181, "symmetry": "Ag", "relative_intensity": null, "raman_active": true, "kinetic_energy": "O 78%", "motion": "turns AsO₃ groups"}, {"frequency_cm-1": 182, "symmetry": "Ag", "relative_intensity": null, "raman_active": true, "kinetic_energy": "O 51%, As 37%"}, {"frequency_cm-1": 188, "symmetry": "Au", "relative_intensity": 0, "raman_active": false, "kinetic_energy": "O 70%, As 19%", "motion": "turns AsO₃ groups"}, {"frequency_cm-1": 191, "symmetry": "Ag", "relative_intensity": null, "raman_active": true, "kinetic_energy": "O 59%, As 27%", "motion": "turns AsO₃ groups"}, {"frequency_cm-1": 197, "symmetry": "Au", "relative_intensity": 15, "raman_active": false, "kinetic_energy": "O 67%, Ba 23%", "motion": "turns AsO₃ groups"}, {"frequency_cm-1": 206, "symmetry": "Ag", "relative_intensity": null, "raman_active": true, "kinetic_energy": "O 75%", "motion": "turns AsO₃ groups"}, {"frequency_cm-1": 207, "symmetry": "Au", "relative_intensity": 0, "raman_active": false, "kinetic_energy": "O 79%", "motion": "turns AsO₃ groups"}, {"frequency_cm-1": 214, "symmetry": "Au", "relative_intensity": 6, "raman_active": false, "kinetic_energy": "O 75%", "motion": "turns AsO₃ groups"}, {"frequency_cm-1": 220, "symmetry": "Ag", "relative_intensity": null, "raman_active": true, "kinetic_energy": "O 60%, As 25%"}, {"frequency_cm-1": 228, "symmetry": "Ag", "relative_intensity": null, "raman_active": true, "kinetic_energy": "O 82%", "motion": "turns AsO₃ groups"}, {"frequency_cm-1": 233, "symmetry": "Au", "relative_intensity": 12, "raman_active": false, "kinetic_energy": "O 89%", "motion": "turns AsO₃ groups"}, {"frequency_cm-1": 330, "symmetry": "Au", "relative_intensity": 14, "raman_active": false, "kinetic_energy": "O 89%", "motion": "bends AsO₃ groups"}, {"frequency_cm-1": 330, "symmetry": "Ag", "relative_intensity": null, "raman_active": true, "kinetic_energy": "O 90%", "motion": "bends AsO₃ groups"}, {"frequency_cm-1": 334, "symmetry": "Au", "relative_intensity": 8, "raman_active": false, "kinetic_energy": "O 93%", "motion": "bends AsO₃ groups"}, {"frequency_cm-1": 335, "symmetry": "Ag", "relative_intensity": null, "raman_active": true, "kinetic_energy": "O 93%", "motion": "bends AsO₃ groups"}, {"frequency_cm-1": 348, "symmetry": "Au", "relative_intensity": 9, "raman_active": false, "kinetic_energy": "O 86%", "motion": "bends AsO₃ groups"}, {"frequency_cm-1": 351, "symmetry": "Ag", "relative_intensity": null, "raman_active": true, "kinetic_energy": "O 90%", "motion": "bends AsO₃ groups"}, {"frequency_cm-1": 357, "symmetry": "Ag", "relative_intensity": null, "raman_active": true, "kinetic_energy": "O 89%", "motion": "bends AsO₃ groups"}, {"frequency_cm-1": 362, "symmetry": "Au", "relative_intensity": 19, "raman_active": false, "kinetic_energy": "O 90%", "motion": "bends AsO₃ groups"}, {"frequency_cm-1": 362, "symmetry": "Ag", "relative_intensity": null, "raman_active": true, "kinetic_energy": "O 89%", "motion": "bends AsO₃ groups"}, {"frequency_cm-1": 366, "symmetry": "Au", "relative_intensity": 7, "raman_active": false, "kinetic_energy": "O 91%", "motion": "bends AsO₃ groups"}, {"frequency_cm-1": 392, "symmetry": "Au", "relative_intensity": 69, "raman_active": false, "kinetic_energy": "O 72%, As 27%", "motion": "bends AsO₃ groups"}, {"frequency_cm-1": 399, "symmetry": "Ag", "relative_intensity": null, "raman_active": true, "kinetic_energy": "O 79%, As 21%", "motion": "bends AsO₃ groups"}, {"frequency_cm-1": 409, "symmetry": "Au", "relative_intensity": 4, "raman_active": false, "kinetic_energy": "O 81%, As 19%", "motion": "bends AsO₃ groups"}, {"frequency_cm-1": 416, "symmetry": "Ag", "relative_intensity": null, "raman_active": true, "kinetic_energy": "O 87%", "motion": "bends AsO₃ groups"}, {"frequency_cm-1": 421, "symmetry": "Au", "relative_intensity": 7, "raman_active": false, "kinetic_energy": "O 83%, As 17%", "motion": "bends AsO₃ groups"}, {"frequency_cm-1": 430, "symmetry": "Ag", "relative_intensity": null, "raman_active": true, "kinetic_energy": "O 82%, As 18%", "motion": "bends AsO₃ groups"}, {"frequency_cm-1": 443, "symmetry": "Au", "relative_intensity": 19, "raman_active": false, "kinetic_energy": "O 83%, As 16%", "motion": "bends AsO₃ groups"}, {"frequency_cm-1": 458, "symmetry": "Ag", "relative_intensity": null, "raman_active": true, "kinetic_energy": "O 85%", "motion": "bends AsO₃ groups"}, {"frequency_cm-1": 593, "symmetry": "Au", "relative_intensity": 73, "raman_active": false, "kinetic_energy": "O 85%", "motion": "stretches As–O antisymmetrically"}, {"frequency_cm-1": 602, "symmetry": "Au", "relative_intensity": 66, "raman_active": false, "kinetic_energy": "O 81%, As 18%", "motion": "stretches As–O antisymmetrically"}, {"frequency_cm-1": 604, "symmetry": "Ag", "relative_intensity": null, "raman_active": true, "kinetic_energy": "O 82%, As 18%", "motion": "stretches As–O antisymmetrically"}, {"frequency_cm-1": 606, "symmetry": "Au", "relative_intensity": 52, "raman_active": false, "kinetic_energy": "O 82%, As 18%", "motion": "stretches As–O antisymmetrically"}, {"frequency_cm-1": 620, "symmetry": "Ag", "relative_intensity": null, "raman_active": true, "kinetic_energy": "O 82%, As 17%", "motion": "stretches As–O antisymmetrically"}, {"frequency_cm-1": 624, "symmetry": "Ag", "relative_intensity": null, "raman_active": true, "kinetic_energy": "O 83%, As 17%", "motion": "stretches As–O antisymmetrically"}, {"frequency_cm-1": 628, "symmetry": "Ag", "relative_intensity": null, "raman_active": true, "kinetic_energy": "O 83%, As 17%", "motion": "stretches As–O antisymmetrically"}, {"frequency_cm-1": 629, "symmetry": "Au", "relative_intensity": 86, "raman_active": false, "kinetic_energy": "O 80%, As 20%", "motion": "stretches As–O antisymmetrically"}, {"frequency_cm-1": 637, "symmetry": "Ag", "relative_intensity": null, "raman_active": true, "kinetic_energy": "O 83%, As 17%", "motion": "stretches As–O antisymmetrically"}, {"frequency_cm-1": 641, "symmetry": "Au", "relative_intensity": 100, "raman_active": false, "kinetic_energy": "O 82%, As 18%", "motion": "stretches As–O antisymmetrically"}, {"frequency_cm-1": 653, "symmetry": "Au", "relative_intensity": 43, "raman_active": false, "kinetic_energy": "O 83%, As 17%", "motion": "stretches As–O antisymmetrically"}, {"frequency_cm-1": 687, "symmetry": "Ag", "relative_intensity": null, "raman_active": true, "kinetic_energy": "O 84%, As 16%", "motion": "stretches As–O antisymmetrically"}, {"frequency_cm-1": 719, "symmetry": "Au", "relative_intensity": 37, "raman_active": false, "kinetic_energy": "O 90%", "motion": "stretches As–O symmetrically"}, {"frequency_cm-1": 727, "symmetry": "Ag", "relative_intensity": null, "raman_active": true, "kinetic_energy": "O 90%", "motion": "stretches As–O symmetrically"}, {"frequency_cm-1": 735, "symmetry": "Au", "relative_intensity": 12, "raman_active": false, "kinetic_energy": "O 88%", "motion": "stretches As–O symmetrically"}, {"frequency_cm-1": 739, "symmetry": "Ag", "relative_intensity": null, "raman_active": true, "kinetic_energy": "O 89%", "motion": "stretches As–O symmetrically"}, {"frequency_cm-1": 743, "symmetry": "Au", "relative_intensity": 1, "raman_active": false, "kinetic_energy": "O 88%", "motion": "stretches As–O symmetrically"}, {"frequency_cm-1": 750, "symmetry": "Ag", "relative_intensity": null, "raman_active": true, "kinetic_energy": "O 89%", "motion": "stretches As–O symmetrically"}]}, "structure": {"cell": {"a": 5.894, "b": 9.458, "c": 12.13, "alpha": 104.24, "beta": 90.29, "gamma": 107.35}, "sites": [["Ba", "1a", 0, 0, 0], ["Ba", "2i", 0.1362, 0.2803, 0.7954], ["Ba", "2i", 0.2296, 0.3894, 0.2065], ["Ba", "2i", 0.3932, 0.7867, 0.4595], ["Ba", "2i", 0.4888, 0.9705, 0.8018], ["As", "2i", 0.0387, 0.0838, 0.3677], ["As", "2i", 0.2394, 0.5003, 0.5978], ["As", "2i", 0.3231, 0.6663, 0.9966], ["O", "2i", 0.0148, 0.5651, 0.3288], ["O", "2i", 0.0338, 0.0842, 0.2195], ["O", "2i", 0.0851, 0.7451, 1.0012], ["O", "2i", 0.2111, 0.9576, 0.3575], ["O", "2i", 0.2559, 0.0374, 0.6384], ["O", "2i", 0.373, 0.6777, 0.1415], ["O", "2i", 0.3673, 0.6942, 0.6757], ["O", "2i", 0.4212, 0.414, 0.6571], ["O", "2i", 0.4363, 0.1752, 0.0189]], "relaxed_in": "r²SCAN", "starting_structure": "a guess, made by putting other elements into another crystal's structure, and relaxing or resizing it with learned potentials"}, "ground_state": {"method": "r²SCAN", "program": "dft", "energy_above_hull_meV_per_atom": 0, "magnetic_order": "none"}, "notes_on_the_results": {"notes": ["The second strongest line, at 629 cm⁻¹, is 86% as strong as the strongest, so a small error could make them change places.", "The Born charges, as means over directions and each element's atoms, are 2.77 for Ba, 2.15 for As and −2.10 for O. A line's dipole needn't follow from the mean Born charges, since their principal values run from 1.48 to 2.63 for As and from −3.51 to −1.22 for O."]}, "run_times": {"this_property": ["r²SCAN DFPT Γ-point phonons, permittivity and Born charges with their ground state (33 atoms, 16 k-points, further k-points of its own for the field's response): 4.8 min on 16 vCPUs (Intel Xeon)."]}}